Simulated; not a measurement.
{"material": "amorphous Si₇₀Sc₂₂Al₈ oxide", "family": "silicate, aluminate and oxynitride glasses", "design": {"Al": 8, "Mg": 0, "Sr": 0, "La": 0, "Y": 0, "Sc": 22, "Ta": 0, "Ti": 0, "nitrogen": 0}, "nominal_atomic_percent": {"Si": 24.56, "Sc": 7.72, "Al": 2.81, "O": 64.91}, "method": "One small cell of this glass, which a learned potential quenched from the melt. r²SCAN in the DFT code relaxed the atoms without spin, in a cell whose volume the potential had set, and HSE06 was run on the result. A gap lies between a cell's highest filled and lowest empty levels at Γ, so tail and defect states count. The formation energy is from the elements' crystals and O₂ and N₂ molecules, with no correction. The quench is many orders of magnitude faster than any real melt's, and the glass has no hydrogen or pores, so a deposited film may be denser or lighter. This composition may crystallise or unmix when it is really melted.", "check_against_measurements": "None of these values has been checked against measurements.", "atoms_in_the_cell": {"Al": 2, "O": 50, "Sc": 6, "Si": 19}, "shows_crystalline_order": false, "formation_energy_ev_per_atom": -3.076, "r2scan_gap_ev": 4.261, "hse06_gap_ev": 5.662, "relaxation": {"converged": true, "steps": 7, "energy_change_ev": -0.12, "largest_force_left_ev_per_angstrom": 0.058}, "structure_from_the_learned_potential": {"cubic_cell_side_angstrom": 10.331, "positions_angstrom": {"Al": [[0.323, 3.257, 6.057], [1.665, 7.633, 4.001]], "O": [[1.833, 2.78, 6.823], [6.38, 0.548, 5.647], [9.838, 2.559, 0.115], [7.504, 0.14, 8.497], [6.42, 7.065, 1.856], [3.632, 6.439, 0.814], [9.835, 2.318, 2.998], [4.114, 3.436, 2.299], [2.719, 6.577, 4.832], [4.599, 7.893, 9.429], [7.494, 5.586, 9.587], [2.291, 9.135, 3.444], [9.451, 2.076, 5.614], [6.653, 3.029, 8.332], [6.61, 9.397, 3.341], [9.455, 10.118, 4.207], [4.867, 1.743, 9.563], [4.274, 2.217, 7.035], [1.516, 5.899, 7.215], [6.01, 8.019, 7.136], [5.04, 4.431, 10.057], [9.844, 4.248, 7.33], [3.661, 4.707, 6.379], [9.574, 6.577, 8.476], [7.279, 5.809, 6.517], [1.144, 3.952, 1.721], [3.29, 2.641, 4.621], [0.738, 4.847, 9.622], [0.82, 6.878, 2.666], [7.645, 1.448, 3.537], [2.725, 1.185, 2.416], [1.691, 0.235, 8.965], [6.271, 7.137, 4.535], [9.789, 9.256, 9.452], [8.182, 8.301, 5.808], [8.062, 10.312, 0.775], [8.627, 7.643, 3.304], [9.311, 4.995, 2.773], [4.362, 9.97, 7.823], [2.289, 2.911, 10.016], [1.85, 8.07, 9.819], [3.557, 7.359, 7.171], [3.555, 9.186, 1.165], [5.087, 1.177, 3.372], [0.343, 7.948, 5.096], [1.051, 9.945, 1.162], [6.893, 2.841, 0.677], [0.725, 4.039, 4.534], [9.28, 6.792, 0.837], [7.568, 8.088, 9.665]], "Sc": [[3.091, 1.508, 8.608], [5.98, 0.999, 7.565], [8.382, 1.805, 1.297], [5.764, 6.377, 0.142], [3.324, 4.387, 0.87], [7.809, 4.543, 7.831]], "Si": [[6.357, 0.517, 4.063], [4.597, 8.393, 7.811], [3.302, 3.126, 6.148], [3.82, 2.137, 3.176], [8.568, 6.818, 9.738], [2.879, 6.148, 6.348], [9.643, 6.552, 2.367], [8.197, 9.642, 9.662], [0.345, 5.421, 8.162], [2.409, 9.96, 2.094], [6.914, 7.283, 6.032], [9.297, 8.574, 4.7], [6.821, 7.822, 3.187], [0.978, 9.501, 9.905], [5.859, 3.002, 9.802], [0.154, 3.87, 3.06], [9.145, 1.38, 4.219], [3.306, 7.906, 0.188], [0.816, 3.431, 0.13]]}}, "structure_relaxed_by_dft": {"cubic_cell_side_angstrom": 10.331, "positions_angstrom": {"Al": [[0.317, 3.24, 6.05], [1.646, 7.653, 4.022]], "O": [[1.829, 2.787, 6.804], [6.388, 0.555, 5.614], [9.861, 2.528, 0.103], [7.499, 0.173, 8.472], [6.423, 7.053, 1.866], [3.625, 6.434, 0.836], [9.828, 2.317, 2.99], [4.119, 3.404, 2.294], [2.675, 6.562, 4.832], [4.584, 7.877, 9.438], [7.446, 5.626, 9.618], [2.267, 9.16, 3.478], [9.415, 2.085, 5.599], [6.67, 3.09, 8.322], [6.618, 9.38, 3.338], [9.449, 10.133, 4.213], [4.912, 1.747, 9.578], [4.281, 2.225, 7.04], [1.518, 5.901, 7.24], [6.017, 8.01, 7.16], [5.028, 4.433, 10.073], [9.846, 4.232, 7.333], [3.648, 4.701, 6.356], [9.525, 6.498, 8.485], [7.311, 5.825, 6.54], [1.156, 3.931, 1.735], [3.292, 2.617, 4.61], [0.747, 4.811, 9.627], [0.816, 6.908, 2.663], [7.633, 1.451, 3.497], [2.698, 1.176, 2.401], [1.741, 0.241, 8.999], [6.266, 7.115, 4.548], [9.812, 9.281, 9.387], [8.157, 8.333, 5.804], [8.109, 0.024, 0.739], [8.62, 7.638, 3.316], [9.32, 4.997, 2.755], [4.388, 9.97, 7.831], [2.33, 2.916, 10.052], [1.844, 8.063, 9.817], [3.563, 7.363, 7.143], [3.513, 9.162, 1.179], [5.077, 1.136, 3.331], [0.317, 7.95, 5.11], [1.027, 9.915, 1.164], [6.927, 2.887, 0.662], [0.713, 4.046, 4.532], [9.292, 6.81, 0.833], [7.599, 8.13, 9.645]], "Sc": [[3.15, 1.496, 8.641], [5.986, 1.004, 7.518], [8.384, 1.832, 1.291], [5.717, 6.37, 0.173], [3.326, 4.362, 0.895], [7.846, 4.591, 7.87]], "Si": [[6.357, 0.508, 4.034], [4.598, 8.389, 7.821], [3.299, 3.115, 6.143], [3.801, 2.098, 3.168], [8.549, 6.833, 9.749], [2.872, 6.136, 6.339], [9.647, 6.555, 2.37], [8.229, 9.685, 9.62], [0.355, 5.391, 8.171], [2.372, 9.944, 2.106], [6.919, 7.289, 6.04], [9.292, 8.6, 4.713], [6.832, 7.8, 3.2], [0.992, 9.507, 9.901], [5.887, 3.016, 9.791], [0.151, 3.864, 3.06], [9.114, 1.391, 4.207], [3.287, 7.896, 0.197], [0.834, 3.396, 0.146]]}}, "run_times": ["a learned potential's quench at 7 K/ps in LAMMPS, 4 melts to a run, 4 runs (399 atoms): 3,560 to 4,091 s each on 4 vCPUs (AMD EPYC).", "a learned potential's quench of 6 small cells in LAMMPS (80 atoms): 179 s on 4 vCPUs (AMD EPYC).", "r²SCAN relaxation, 6 runs (77 to 82 atoms): 65 to 81 s each on 16 vCPUs (Intel Xeon).", "r²SCAN single point, 6 runs (77 to 82 atoms): 7 to 13 s each on 16 vCPUs (Intel Xeon).", "HSE06 single point, 6 runs (77 to 82 atoms): 14 to 32 s each on 16 vCPUs (Intel Xeon)."]}